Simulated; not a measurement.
{"formula": "Fr2CoSe2", "space_group": "Ibam", "property": "orbital make-up of the electronic states", "method": {"name": "r²SCAN+rVV10, with Löwdin's projections of the states", "program": "our DFT code", "known_error": "In our tests on 61 crystals, our DFT code and VASP agreed within 0.05 eV on a centre and 1 point on a share nine times in ten, but another choice of orbitals often changes a share by 10 to 60% of itself, and typically moves a centre by 0.1 eV, or by 0.3 for an early metal's d and 0.7 for a metal's p."}, "notes": ["Our DFT code projects the states on free atoms' orbitals, made orthogonal by Löwdin's method, and our own script averages over energy, so counts and shares are approximate.", "A shell's centre is the mean energy of the middle 80% of its filled states, over all its element's atoms, and its marks are the means around their 10% and 90% points. Its count includes its share of the bonds, so a formally empty shell has one too.", "Energies are from the valence-band top, and states are counted down to −12 eV, or −17 for Se 4p. A shell may have gaps between its marks, so its centre is a mean and needn't be a level. Weight in a distant band can pull a mark far out, and the centre too.", "The shares of the highest filled and the lowest empty state are means over any states that are degenerate with them. Those within 0.3 eV can differ, since a flatter band nearby can outweigh that state.", "The rest of the states lies in shells that aren't named, such as most elements' outer s, or in no orbital, as between the atoms. Most metals' empty p shells aren't projected on, so their neighbours' counts and shares take in part of that weight.", "These states are calculated without spin–orbit coupling, which would split Se 4p.", "The remaining notes are on the crystal's structure and ground state.", "Nearly all the compounds of Fr from which the hull is built are copies of like elements' compounds, so a missing competing phase is likelier than usual.", "Without a U, the gap in r²SCAN+rVV10 of a compound with moments on an open d shell can be several times too narrow.", "r²SCAN+rVV10 can choose the wrong magnetic order, or give one to a crystal that really has none."], "structure": {"cell": {"a": 7.489, "b": 14.501, "c": 6.584}, "sites": [["Fr", "8j", 0.1658, 0.3497, 0], ["Co", "4a", 0, 0, 0.25], ["Se", "8j", 0.1673, 0.0911, 0]], "relaxed_in": "r²SCAN+rVV10", "starting_structure": "a guess, made by putting other elements into another crystal's structure, with its cell estimated from like compounds, by learned potentials and a fit to DFT's volumes"}, "values": {"filled_shells": {"Co 3d": {"electrons_per_atom": 7.5, "centre_eV": -2.18, "lower_mark_eV": -3.7, "upper_mark_eV": -0.2}, "Se 4p": {"electrons_per_atom": 5.2, "centre_eV": -1.99, "lower_mark_eV": -3.9, "upper_mark_eV": -0.5}}, "shares_within_0.3_eV_of_the_valence_band_top_percent": {"Co 3d": 65, "Se 4p": 32, "the rest": 4}, "shares_within_0.3_eV_of_the_conduction_band_bottom_percent": {"Co 3d": 72, "Se 4p": 13, "the rest": 14}, "shares_of_the_highest_filled_state_percent": {"Co 3d": 59, "Se 4p": 38, "the rest": 3}, "shares_of_the_lowest_empty_state_percent": {"Co 3d": 79, "Se 4p": 8, "the rest": 12}}, "ground_state": {"method": "r²SCAN+rVV10", "program": "our DFT code", "energy_above_hull_meV_per_atom": 0, "magnetic_order": "antiferromagnetic"}, "run_times": {"this_property": ["Our DFT code, r²SCAN+rVV10 single point with density of states (20 atoms, 48 k-points, 288-point k-mesh for the density of states, spin-polarised): 5.0 min on 16 vCPUs (Intel Xeon)."]}}